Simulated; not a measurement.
{"film": "amorphous In–Ga–Zn oxide (In:Ga:Zn = 10:1:1)", "defect": "one added Cl", "series": "Added Cl atoms in amorphous In–Ga–Zn oxide (In:Ga:Zn = 10:1:1), from site to site", "method": "Plane-wave PAW DFT in our DFT code, at the one k-point (¼, ¼, ¼) and at the film's own fixed lattice. r²SCAN found the structures, with the middle of a smooth cutoff at 330 eV in the searches and then at 540 eV. HSE06, DD-PBE0 and HISS are single points at those structures, at 510 eV. DD-PBE0 has 1/ε∞ = 0.25 of exact exchange, by the film's calculated ε∞, and HISS is a double range-separated hybrid. An even number of electrons was relaxed without spin, and then tested for a lower magnetic state in r²SCAN, but not in the hybrids. \"HSE06, relaxed\" is no single point, but has each structure converged again in HSE06. At each charge DFT relaxed starting structures about the site. Where a first round of those gave a form of the wanted sort, with an even number of electrons, a learned potential proposed more. The lowest form of that sort was taken, which needn't be the lowest in the cell. Where hops were searched, it then settled, step by step, into any lower minimum that it reaches with its charge kept, either over less than 0.2 eV or, if that minimum is no hop away, by a way no higher than its lowest hop. The film wasn't annealed about it. Only the ion Cl⁻ was searched, between the film's atoms or in the place of an O that it pushes out. The first starts lay within about 3.5 Å of the chosen O, and were followed wherever they relaxed to. A hop moves the defect by over 1.5 Å, or changes which anions are bonded to each other. It keeps its charge all the way, and in r²SCAN has a barrier back of at least 0.15 eV. Ways on which the charge leaves for a band weren't aimed at, and don't count. A move of under 2.5 Å counts only if the ion both loses a metal and gains one. Changing places with an O was hardly searched. A hop may only cross the void that it's in, and leaving that can take several times as much, so the lowest doesn't show how mobile it is. A hop's barrier is r²SCAN's highest saddle over the start, with no zero-point energy or correction for images. Where it has several, those within 0.1 eV of that one were tested too, and some lower ones, as where its prefactor is large. Its rate adds the waiting time over any of them that lengthens the wait by a quarter or more in some method. An untested one may still be the slowest. A rate is along that one way, and counts no time in any minimum but the start. A hop's end may fall further. A single hop may be undone, so these aren't the activation energies of diffusion. Climbing-image nudged elastic bands (NEBs) ran towards the likeliest neighbouring minima. A saddle was sought at each hump, and any that converged was relaxed down both sides, until saddles, or NEBs with no hump, joined the two ends, or a few rounds had run. The lowest hops found are given, with each sort of end in turn. Rates are from harmonic transition-state theory with quantum modes and no thermal expansion, times Skodje and Truhlar's tunnelling factor for a parabolic barrier. A prefactor is one saddle's rate divided by exp(−barrier/kT), so it includes the zero-point energy, which the barrier leaves out. Every method's rate has r²SCAN's prefactor, in which any other mode within 15 cm⁻¹ of zero counts as 15. The modes are the whole cell's, at the lower cutoff. Structures and charges are r²SCAN's. A way that was still unjoined after a few rounds of NEBs was dropped, unless those put it under every joined hop, in which case more were run. In, Ga and Zn count as bonded to O, F or N within 2.65, 2.35 and 2.5 Å, and to Cl within 0.35 more. Two anions are bonded within 2.1 Å, or 2.3 with Cl. A metal's count of O leaves out an added O₂. Its bond to O is broken or made if it passes that length by 0.15 Å on both sides.", "film's_making": "The film is modelled by 7 cubic, periodic and stoichiometric cells of 177 atoms, with no surface and no hydrogen of their own. A learned potential cooled each from a melt, at 30 K/ps from 1,900 to 700 K, at no pressure. Most compositions were cooled more slowly, but those like this one then tend to crystallise. 1 more of this film's cells was dropped for beginning to crystallise. r²SCAN relaxed the cells to zero pressure, though a cube keeps a shear stress of about 1 GPa, and aged them: it put a vacancy (neutral, and +2) or a proton at each O, or a hydride beside each metal atom, relaxed, undid that and relaxed again, and kept any form that was over 0.04 eV lower with no O–O or metal–metal bond. A wider search can still find lower ones. A sputtered or ALD film isn't made so, and its structure may differ.", "known_errors": "At 14 sites of seven such defects in two compositions, r²SCAN's search was repeated with about twice the starts and paths. Two, of F and Cl in an O's place, found lower starts and hadn't ended. Of the others' 14 lowest barriers, eight stayed within 0.05 eV, and six fell, by 3 to 23%, so a lower hop is often missed. Converged again in cells four times as large, in r²SCAN at the lower cutoff, 13 barriers moved by 0.06 eV (root mean square; 4% of their mean), and one of them by about 20%. Another, which moves 26 atoms, didn't converge there. At the same structures, 94 r²SCAN barriers, none of them O₂'s, differed in VASP by 0.05 eV (root mean square; 4% of their mean), and the oxide ion's by 9%. Against the RPA at the same structures, 131 barriers of F, Cl, N₂ and the oxide ion differed by 8% in r²SCAN, 4% in HSE06, 5% in DD-PBE0 and 14% in HISS (root mean squares, over their mean of 1.3 eV). These defects' prefactors weren't tested, and nor was the harmonic approximation.", "lab_check": "We know of no measured barrier or rate that is surely this defect's, so these values are unchecked.", "cell": {"atoms": "In60 Ga6 Zn6 O105", "side_Å": 13.24, "film's_density_g/cm³": 6.57}, "site": "cell 3, site 150, an O that was chosen at random, apart from its cell's others", "charges": [{"charge": "−1", "start": {"it_is": "a chloride ion", "its_anions": [{"atom": "Cl", "its_metals_(and_how_many_O_each_has)": "Ga at 2.30 Å (4 O), In at 2.79 Å (5 O), In at 2.90 Å (5 O), In at 2.93 Å (6 O)", "Bader_charge_e": -0.67}]}, "search": "21 relaxations at neighbouring places, 37 NEBs and 20 saddles, some of which may be the same", "hops": [{"hop": "Cl moves to another place", "its_move_Å": 2.18, "its_metals": {"kept": "In2", "lost": "InGa", "gained": "In"}, "saddles_on_the_way": 6, "film's_change": {"furthest_move": "O by 2.42 Å", "move_over_0.5_Å": "11 O, 1 Cl, 5 In and 1 Ga", "bonds_broken": "12 In–O and 2 Ga–O", "bonds_made": "9 In–O and 2 Ga–O"}, "saddle": {"its_unstable_mode_moves_most": "O", "its_anions": [{"atom": "Cl", "its_metals_(and_how_many_O_each_has)": "In at 2.49 Å (5 O), In at 2.74 Å (5 O), In at 2.89 Å (5 O), In at 2.98 Å (5 O)", "Bader_charge_e": -0.68}], "moving_O's_metals": "Ga at 1.87 Å (5 O), In at 2.00 Å (5 O), In at 2.55 Å (6 O)", "atoms_within_3.5_Å_of_the_moving_O_xyz": "O 0.00 0.00 0.00; Ga -1.07 -1.51 0.24; In 1.88 0.23 -0.66; O -1.94 0.04 1.43; O -1.50 -1.30 -1.59; In -2.14 1.39 -0.06; O -0.58 2.62 1.06; O 1.11 1.22 -2.42; Cl 1.80 0.00 2.31; In -0.16 -0.49 -2.93; In -0.61 1.26 2.64; O -0.16 -3.12 -0.16; O 1.78 -1.38 -2.21; O 2.51 2.01 0.31; Ga 1.08 3.16 0.55", "imaginary_wavenumber_cm⁻¹": 85}, "end": {"it_is": "a chloride ion", "its_anions": [{"atom": "Cl", "its_metals_(and_how_many_O_each_has)": "In at 2.49 Å (5 O), In at 2.51 Å (5 O), In at 2.95 Å (6 O)", "Bader_charge_e": -0.65}]}, "end_over_the_start_eV": {"r²SCAN": 1.39, "HSE06": 1.39, "DD-PBE0": 1.39, "HISS": 1.45, "HSE06, relaxed": 1.37}, "barrier_eV": {"r²SCAN": 1.97, "HSE06": 1.96, "DD-PBE0": 1.95, "HISS": 2.01, "HSE06, relaxed": 1.92}, "barrier's_range_across_methods": {"eV": 0.09, "percent_of_their_mean": 5}, "zero-point_change_eV": -0.03, "other_saddles_that_slow_it": [{"over_r²SCAN's_highest_eV": {"r²SCAN": -0.22, "HSE06": -0.12, "DD-PBE0": -0.12, "HISS": 0.01}, "imaginary_wavenumber_cm⁻¹": 61, "zero-point_change_eV": -0.08, "prefactor_THz": {"100 °C": 1100.0, "250 °C": 920.0, "400 °C": 840.0}}, {"over_r²SCAN's_highest_eV": {"r²SCAN": -0.3, "HSE06": -0.15, "DD-PBE0": -0.15, "HISS": 0.03}, "imaginary_wavenumber_cm⁻¹": 72, "zero-point_change_eV": -0.09, "prefactor_THz": {"100 °C": 1600.0, "250 °C": 1200.0, "400 °C": 1100.0}}, {"over_r²SCAN's_highest_eV": {"r²SCAN": -0.32, "HSE06": -0.23, "DD-PBE0": -0.23, "HISS": -0.12}, "imaginary_wavenumber_cm⁻¹": 65, "zero-point_change_eV": -0.07, "prefactor_THz": {"100 °C": 480.0, "250 °C": 390.0, "400 °C": 360.0}}], "rates": {"100 °C": {"prefactor_THz": 690.0, "log10_of_the_rate_per_second": {"r²SCAN": -11.7, "HSE06": -11.6, "DD-PBE0": -11.6, "HISS": -12.8, "HSE06, relaxed": -11.1}, "range_in_decades": 1.7}, "250 °C": {"prefactor_THz": 730.0, "log10_of_the_rate_per_second": {"r²SCAN": -4.1, "HSE06": -4.0, "DD-PBE0": -4.0, "HISS": -5.0, "HSE06, relaxed": -3.7}, "range_in_decades": 1.4}, "400 °C": {"prefactor_THz": 750.0, "log10_of_the_rate_per_second": {"r²SCAN": 0.1, "HSE06": 0.2, "DD-PBE0": 0.2, "HISS": -0.7, "HSE06, relaxed": 0.4}, "range_in_decades": 1.2}}, "notes": ["Its rates count the other saddles given too, while the barrier and the prefactor beside them are those of r²SCAN's highest alone. A height over it is from single points at both saddles, as the search left them, with spin tested only at a narrow gap. Relaxed HSE06 takes HSE06's.", "Much of the cell rearranges on the way, so its barrier and prefactor may depend strongly on the cell's size."]}, {"hop": "Cl moves to another place", "its_move_Å": 2.66, "its_metals": {"kept": "In2", "lost": "InGa", "gained": "InGa"}, "saddles_on_the_way": 4, "at_the_highest": "a rearrangement on the way", "film's_change": {"furthest_move": "O by 3.38 Å", "move_over_0.5_Å": "7 O, 1 Cl, 5 In and 1 Zn", "bonds_broken": "10 In–O and 1 Ga–O", "bonds_made": "6 In–O and 1 Ga–O"}, "saddle": {"its_unstable_mode_moves_most": "O", "its_anions": [{"atom": "Cl", "its_metals_(and_how_many_O_each_has)": "In at 2.51 Å (5 O), In at 2.60 Å (5 O), In at 2.83 Å (4 O)", "Bader_charge_e": -0.67}], "moving_O's_metals": "Ga at 1.89 Å (5 O), In at 2.04 Å (4 O), In at 2.20 Å (7 O)", "atoms_within_3.5_Å_of_the_moving_O_xyz": "O 0.00 0.00 0.00; Ga -1.52 -0.79 0.81; In 1.56 1.31 0.08; In -0.68 0.18 -2.08; O -2.38 -0.11 -0.71; O -0.85 -2.50 0.27; O 0.59 1.92 -1.79; Cl 0.76 0.52 2.67; O 1.41 -0.94 -2.31; O -2.11 0.76 1.91; In 0.44 -2.63 -1.44; O 3.04 -0.07 0.35", "imaginary_wavenumber_cm⁻¹": 32}, "end": {"it_is": "a chloride ion", "its_anions": [{"atom": "Cl", "its_metals_(and_how_many_O_each_has)": "In at 2.45 Å (5 O), In at 2.59 Å (5 O), Ga at 2.63 Å (4 O), In at 2.95 Å (5 O)", "Bader_charge_e": -0.66}]}, "end_over_the_start_eV": {"r²SCAN": 1.65, "HSE06": 1.72, "DD-PBE0": 1.72, "HISS": 1.82, "HSE06, relaxed": 1.68}, "barrier_eV": {"r²SCAN": 2.13, "HSE06": 2.22, "DD-PBE0": 2.23, "HISS": 2.38, "HSE06, relaxed": 2.2}, "barrier's_range_across_methods": {"eV": 0.24, "percent_of_their_mean": 11}, "zero-point_change_eV": -0.02, "rates": {"100 °C": {"prefactor_THz": 30.0, "log10_of_the_rate_per_second": {"r²SCAN": -15.4, "HSE06": -16.6, "DD-PBE0": -16.6, "HISS": -18.7, "HSE06, relaxed": -16.3}, "range_in_decades": 3.3}, "250 °C": {"prefactor_THz": 31.0, "log10_of_the_rate_per_second": {"r²SCAN": -7.1, "HSE06": -7.9, "DD-PBE0": -8.0, "HISS": -9.4, "HSE06, relaxed": -7.8}, "range_in_decades": 2.4}, "400 °C": {"prefactor_THz": 31.0, "log10_of_the_rate_per_second": {"r²SCAN": -2.5, "HSE06": -3.2, "DD-PBE0": -3.2, "HISS": -4.3, "HSE06, relaxed": -3.0}, "range_in_decades": 1.8}}, "notes": ["Much of the cell rearranges on the way, so its barrier and prefactor may depend strongly on the cell's size."]}], "barriers_of_the_other_hops_that_were_found,_in_r²SCAN_at_the_lower_cutoff_eV": [2.23, 2.96], "notes": ["r²SCAN's search also met a minimum 0.26 eV under the start, with the defect 0.1 Å away and 8 of the atoms moved by over 0.5 Å."]}], "note_on_the_runs": "A run of rough relaxations has up to four, with the time of all and the steps of the longest.", "run_times": ["rough r²SCAN relaxations of a search, in our DFT code, 6 runs (178 atoms): 202 to 3,664 s each on 4 vCPUs (AMD EPYC, Intel Xeon).", "rough r²SCAN bands, with their saddles and descents, in our DFT code, 37 runs (178 atoms): 409 to 4,405 s each on 4 vCPUs (AMD EPYC, Intel Xeon).", "r²SCAN saddle search and single point, in our DFT code, 2 runs (178 atoms): 531 to 763 s each on 8 vCPUs (Intel Xeon).", "single points in HSE06, DD-PBE0, HISS, with the search for lower states, in our DFT code, 4 runs (178 atoms): 41 to 49 s each on one H100.", "HSE06 saddle search and single point, in our DFT code, 2 runs (178 atoms): 36 to 42 s each on one H100.", "r²SCAN relaxation and single point, in our DFT code, 2 runs (178 atoms): 449 to 494 s each on 8 vCPUs (Intel Xeon).", "HSE06 relaxation and single point, in our DFT code, 2 runs (178 atoms): 25 to 26 s each on one H100.", "the whole cell's rough r²SCAN force constants, by finite differences, in our DFT code, 7 runs (178 atoms): 218 to 254 s each on one H100.", "single points in r²SCAN, HSE06, DD-PBE0, HISS, with the search for lower states, in our DFT code, 5 runs (178 atoms): 54 to 62 s each on one H100."]}